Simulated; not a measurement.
{"series": "Wet etching by F⁻, with 3 further water molecules: Ge(GeH₃)–GeH₃, with H or F on the centre", "what_changes": "the number of F groups on the centre", "about": "These values are gathered from the members' own records, and the series may have further members that aren't given here. A pair of members is compared in the methods that have both. The methods disagree on it if two put it in opposite orders, each by more than any stated margin, and it's otherwise too close to tell if one is within that margin. Signs are counted likewise. A percentage is null where the mean size is within the margin. Agreement between methods doesn't show that they're right.", "quantities": [{"quantity": "the free-energy barrier at 25 °C, in kJ/mol, as the largest rise from the separate reactants, their complex or an intermediate", "methods_and_checks": ["Each cluster is a free molecule, whose name gives the bond that breaks after a dash, or as atoms 1 and 2 of its SMILES, and one step's rate isn't a film's etch rate. The functionals' values are def2-TZVPD single points by PySCF 2.15.1, in SMD water unless another continuum is named, on B3LYP-D4's structures, which a learned potential proposed, and with B3LYP-D4's vibrations. Any CCSD(T) is Psi4 1.11's DLPNO, with MP2's correction to the basis limit and ωB97M-V's solvation. The separate reactants are the cluster alone, and the etchant with its waters, each at 1 mol/L but for water, which is pure. Every method's barrier is along the path whose top is the lowest found by ωB97M-V, though it may start from a minimum beside that path, and every method's highest free energy is on that same path, which needn't be the lowest by the other methods. These calculations missed their check against measurements. ωB97M-V's barriers are 13 kJ/mol (17%) off on average for molecules in water, and order 49 of 53 clearly different pairs rightly, but its differences are about as far off as the measured ones are large. Against films' etch rates it's 27 kJ/mol (30%) off for Si, Ge and their compounds, and 44 (54%) too low for metals' oxides. It orders only 24 of 35 clear pairs of films rightly, and wrongly makes nitride faster than silica in dilute HF, and Ge slower than Si in H₂O₂."], "members": [{"member": "GeH₂(GeH₃)–GeH₃", "note": "Direct.", "ωB97M-V": 159.2, "PBE0-D3(BJ)": 162.3, "r²SCAN-D4": 148.2, "LC-ωPBE-D3(BJ)": 171.6, "CCSD(T)": 178.8, "ωB97M-V in C-PCM": 148.0}, {"member": "GeH(GeH₃)F–GeH₃", "note": "Associative. Its record lists a doubt.", "ωB97M-V": 125.7, "PBE0-D3(BJ)": 129.6, "r²SCAN-D4": 118.7, "LC-ωPBE-D3(BJ)": 144.9, "ωB97M-V in C-PCM": 110.4}, {"member": "Ge(GeH₃)F₂–GeH₃", "note": "Associative. Its record lists a doubt.", "ωB97M-V": 124.6, "PBE0-D3(BJ)": 132.5, "r²SCAN-D4": 117.2, "LC-ωPBE-D3(BJ)": 148.3, "ωB97M-V in C-PCM": 110.6}], "agreement": {"margin": 4.0, "all methods": {"on_each_member's_sign": {"agree": 3, "disagree": 0}, "on_each_pair's_order": {"agree": 2, "disagree": 0, "too_close_to_tell": 1}}, "PBE0-D3(BJ) against ωB97M-V": {"on_each_member's_sign": {"agree": 3, "disagree": 0}, "on_each_pair's_order": {"agree": 2, "disagree": 0, "too_close_to_tell": 1}, "mean_difference": 4.97, "mean_absolute_difference_as_percent_of_the_mean_size": 3.6, "mean_absolute_difference_in_changes_between_members_as_percent_of_their_mean_size": 13.9}, "r²SCAN-D4 against ωB97M-V": {"on_each_member's_sign": {"agree": 3, "disagree": 0}, "on_each_pair's_order": {"agree": 2, "disagree": 0, "too_close_to_tell": 1}, "mean_difference": -8.47, "mean_absolute_difference_as_percent_of_the_mean_size": 6.2, "mean_absolute_difference_in_changes_between_members_as_percent_of_their_mean_size": 11.6}, "LC-ωPBE-D3(BJ) against ωB97M-V": {"on_each_member's_sign": {"agree": 3, "disagree": 0}, "on_each_pair's_order": {"agree": 2, "disagree": 0, "too_close_to_tell": 1}, "mean_difference": 18.4, "mean_absolute_difference_as_percent_of_the_mean_size": 13.5, "mean_absolute_difference_in_changes_between_members_as_percent_of_their_mean_size": 32.7}, "ωB97M-V in C-PCM against ωB97M-V": {"on_each_member's_sign": {"agree": 3, "disagree": 0}, "on_each_pair's_order": {"agree": 2, "disagree": 0, "too_close_to_tell": 1}, "mean_difference": -13.5, "mean_absolute_difference_as_percent_of_the_mean_size": 9.9, "mean_absolute_difference_in_changes_between_members_as_percent_of_their_mean_size": 11.8}}}, {"quantity": "the path's highest free energy above the separate reactants at 25 °C, in kJ/mol", "methods_and_checks": ["Each cluster is a free molecule, whose name gives the bond that breaks after a dash, or as atoms 1 and 2 of its SMILES, and one step's rate isn't a film's etch rate. The functionals' values are def2-TZVPD single points by PySCF 2.15.1, in SMD water unless another continuum is named, on B3LYP-D4's structures, which a learned potential proposed, and with B3LYP-D4's vibrations. Any CCSD(T) is Psi4 1.11's DLPNO, with MP2's correction to the basis limit and ωB97M-V's solvation. The separate reactants are the cluster alone, and the etchant with its waters, each at 1 mol/L but for water, which is pure. Every method's barrier is along the path whose top is the lowest found by ωB97M-V, though it may start from a minimum beside that path, and every method's highest free energy is on that same path, which needn't be the lowest by the other methods. These calculations missed their check against measurements. ωB97M-V's barriers are 13 kJ/mol (17%) off on average for molecules in water, and order 49 of 53 clearly different pairs rightly, but its differences are about as far off as the measured ones are large. Against films' etch rates it's 27 kJ/mol (30%) off for Si, Ge and their compounds, and 44 (54%) too low for metals' oxides. It orders only 24 of 35 clear pairs of films rightly, and wrongly makes nitride faster than silica in dilute HF, and Ge slower than Si in H₂O₂."], "members": [{"member": "GeH₂(GeH₃)–GeH₃", "ωB97M-V": 159.2, "PBE0-D3(BJ)": 162.3, "r²SCAN-D4": 148.2, "LC-ωPBE-D3(BJ)": 171.6, "CCSD(T)": 178.8, "ωB97M-V in C-PCM": 148.0}, {"member": "GeH(GeH₃)F–GeH₃", "ωB97M-V": 125.7, "PBE0-D3(BJ)": 129.6, "r²SCAN-D4": 118.7, "LC-ωPBE-D3(BJ)": 144.9, "ωB97M-V in C-PCM": 110.4}, {"member": "Ge(GeH₃)F₂–GeH₃", "ωB97M-V": 124.6, "PBE0-D3(BJ)": 132.5, "r²SCAN-D4": 117.2, "LC-ωPBE-D3(BJ)": 148.3, "ωB97M-V in C-PCM": 110.6}], "agreement": {"margin": 4.0, "all methods": {"on_each_member's_sign": {"agree": 3, "disagree": 0}, "on_each_pair's_order": {"agree": 2, "disagree": 0, "too_close_to_tell": 1}}, "PBE0-D3(BJ) against ωB97M-V": {"on_each_member's_sign": {"agree": 3, "disagree": 0}, "on_each_pair's_order": {"agree": 2, "disagree": 0, "too_close_to_tell": 1}, "mean_difference": 4.97, "mean_absolute_difference_as_percent_of_the_mean_size": 3.6, "mean_absolute_difference_in_changes_between_members_as_percent_of_their_mean_size": 13.9}, "r²SCAN-D4 against ωB97M-V": {"on_each_member's_sign": {"agree": 3, "disagree": 0}, "on_each_pair's_order": {"agree": 2, "disagree": 0, "too_close_to_tell": 1}, "mean_difference": -8.47, "mean_absolute_difference_as_percent_of_the_mean_size": 6.2, "mean_absolute_difference_in_changes_between_members_as_percent_of_their_mean_size": 11.6}, "LC-ωPBE-D3(BJ) against ωB97M-V": {"on_each_member's_sign": {"agree": 3, "disagree": 0}, "on_each_pair's_order": {"agree": 2, "disagree": 0, "too_close_to_tell": 1}, "mean_difference": 18.4, "mean_absolute_difference_as_percent_of_the_mean_size": 13.5, "mean_absolute_difference_in_changes_between_members_as_percent_of_their_mean_size": 32.7}, "ωB97M-V in C-PCM against ωB97M-V": {"on_each_member's_sign": {"agree": 3, "disagree": 0}, "on_each_pair's_order": {"agree": 2, "disagree": 0, "too_close_to_tell": 1}, "mean_difference": -13.5, "mean_absolute_difference_as_percent_of_the_mean_size": 9.9, "mean_absolute_difference_in_changes_between_members_as_percent_of_their_mean_size": 11.8}}}]}